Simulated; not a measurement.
{"formula": "BaZnCm2S5", "space_group": "I4/mcm", "property": "magnetic ground state among collinear orders", "method": {"name": "r²SCAN", "program": "dft", "known_error": "On compounds of Ce, Yb and the actinides in our tests, it told rightly whether a magnet has a net moment or is an antiferromagnet in 29 of 41, and gave moments to 30 of 43 that have no magnetic order."}, "notes": ["The moments are spins alone, and a site's is that within a sphere whose radius is about 0.4 of its atom's shortest bond.", "The values with spin–orbit coupling rest on a further run, with no atom moved and the spins started along c. All the others leave it out.", "Nearly all the compounds of Cm from which the hull is built are copies of like elements' compounds, so a missing competing phase is likelier than usual.", "The gap in r²SCAN is typically 20 to 30% too narrow, by our tests."], "caution": "Some of these results are doubtful; see the notes after them.", "structure": {"cell": {"a": 7.805, "c": 13.593}, "sites": [["Ba", "4a", 0, 0, 0.25], ["Zn", "4b", 0, 0.5, 0.25], ["Cm", "8h", 0.1623, 0.6623, 0], ["S", "4c", 0, 0, 0], ["S", "16l", 0.1495, 0.6495, 0.3668]], "relaxed_in": "r²SCAN", "starting_structure": "a guess, made by putting other elements into another crystal's structure, with its cell estimated from like compounds, by learned potentials and a fit to DFT's volumes"}, "values": {"magnetic_order": "antiferromagnetic", "kind_of_order_is_decided_in_this_method": true, "net_moment_μB_per_formula_unit": 0.0, "site_moments_μB": {"Cm": [6.68, -6.68]}, "with_spin_orbit": {"sizes_of_spin_moments_μB": {"Cm": 6.51}}, "without_it_on_the_same_k_points": {"sizes_of_spin_moments_μB": {"Cm": 6.68}}, "list_of_orders": [{"order": "the ground state's order (spins opposed in none of the Cm–Cm pairs at 3.58 Å, all at 4.14 Å, none at 5.85 Å and none at 7.07 Å)", "energy_meV_per_magnetic_atom": -8.5}, {"order": "spins opposed in none of the Cm–Cm pairs at 3.58 Å, all at 4.14 Å, none at 5.85 Å and all at 7.07 Å", "energy_meV_per_magnetic_atom": -8.5}, {"order": "spins opposed in none of the Cm–Cm pairs at 3.58 Å, half at 4.14 Å, all at 5.85 Å and half at 7.07 Å", "energy_meV_per_magnetic_atom": -5.6}, {"order": "spins opposed in all of the Cm–Cm pairs at 3.58 Å, half at 4.14 Å, all at 5.85 Å and all at 7.07 Å", "energy_meV_per_magnetic_atom": -4.4}, {"order": "parallel spins", "energy_meV_per_magnetic_atom": 0}]}, "ground_state": {"method": "r²SCAN", "program": "dft", "energy_above_hull_meV_per_atom": 34}, "notes_on_the_results": {"notes": ["By their coarse meshes of k-points, the list's energies can be several meV off.", "Spins are parallel out to 3.58 Å, and opposed in all of the Cm–Cm pairs at 4.14 Å and in none at 5.85 Å. The spins form (101) layers 1.2 to 2.2 Å apart, two up and two down. The pairs that S bridges at over 140° are Cm–S–Cm at 5.85 Å (180°), all parallel.", "This is the lowest state found from nine collinear starts. The list's distances and energies, per Cm, are from rougher runs with fewer k-points, on the structure relaxed from parallel spins. With the full k-points, and relaxed only where that promised a gain, this state lies 8.5 meV per Cm below parallel spins. Relaxing this order promised next to no gain, so its structure is the one to which the parallel start relaxed. The list leaves out further states, from −4.3 up."]}}